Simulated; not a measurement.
{"series": "Adsorption of N on H-ended Ge", "what_changes": "the face", "about": "These values are gathered from the members' own records, and the series may have further members that aren't given here. A pair of members is compared in the methods that have both. The methods disagree on it if two put it in opposite orders, each by more than any stated margin, and it's otherwise too close to tell if one is within that margin. Signs are counted likewise. A percentage is null where the mean size is within the margin. Agreement between methods doesn't show that they're right.", "quantities": [{"quantity": "adsorption energy, in eV", "methods_and_checks": ["Plane-wave PAW DFT, with one adsorbate in a periodic slab's cell. A learned potential proposed the poses, r²SCAN+rVV10 relaxed the best, and the other functionals took its lowest structure, which they relaxed again on metals and left as it was elsewhere, so another form may be lower in them. Each value is for the lowest structure found in which the adsorbate stays whole, counted from the clean slab and the free adsorbate, and is negative for binding. A member that reacted in every start, or in effect in its lowest structure, is missing. Reactions weren't searched for and no barrier was calculated, so a member with no remark on a lower product may be only metastable too. Members can also differ in their cell, as each one's coverage shows, and unlike surfaces in their slab's thickness and in how fully they're ended."], "members": [{"member": "Ge(100)-(2×1), with one H on each dimer atom", "note": "0.8 per nm²; N bonded to the surface's Ge at 1.82 Å, with 1 Ge–Ge bond of the slab opened; the search also met a lower product of a reaction, at -3.84 eV in r²SCAN+rVV10; its class is unchecked against measurements", "r²SCAN+rVV10": -3.26, "rev-vdW-DF2": -3.6, "RPBE-D3": -3.43, "HSE06-D3": -3.17, "ωB97M-V": -3.02}, {"member": "Ge(110), with one H on each top Ge atom", "note": "0.7 per nm²; N bonded to the surface's Ge at 1.85 Å, with 1 Ge–Ge bond of the slab opened, reaching below the outermost atoms; the search also met a lower product of a reaction, at -4.78 eV in r²SCAN+rVV10; its class is unchecked against measurements", "r²SCAN+rVV10": -2.87, "rev-vdW-DF2": -3.22, "RPBE-D3": -2.87, "HSE06-D3": -2.83, "ωB97M-V": -2.89}, {"member": "Ge(111), with one H on each top Ge atom", "note": "0.8 per nm²; N bonded to the surface's Ge at 1.81 Å, with 1 Ge–Ge bond of the slab opened; the search also met a lower product of a reaction, at -3.39 eV in r²SCAN+rVV10; its class is unchecked against measurements", "r²SCAN+rVV10": -2.56, "rev-vdW-DF2": -2.84, "RPBE-D3": -2.57, "HSE06-D3": -2.45, "ωB97M-V": -2.34}], "agreement": {"margin": 0.05, "all methods": {"on_each_member's_sign": {"agree": 3, "disagree": 0}, "on_each_pair's_order": {"agree": 3, "disagree": 0}}, "rev-vdW-DF2 against r²SCAN+rVV10": {"on_each_member's_sign": {"agree": 3, "disagree": 0}, "on_each_pair's_order": {"agree": 3, "disagree": 0}, "mean_difference": -0.323, "mean_absolute_difference_as_percent_of_the_mean_size": 11.2, "mean_absolute_difference_in_changes_between_members_as_percent_of_their_mean_size": 10.0}, "RPBE-D3 against r²SCAN+rVV10": {"on_each_member's_sign": {"agree": 3, "disagree": 0}, "on_each_pair's_order": {"agree": 3, "disagree": 0}, "mean_difference": -0.06, "mean_absolute_difference_as_percent_of_the_mean_size": 2.1, "mean_absolute_difference_in_changes_between_members_as_percent_of_their_mean_size": 24.3}, "HSE06-D3 against r²SCAN+rVV10": {"on_each_member's_sign": {"agree": 3, "disagree": 0}, "on_each_pair's_order": {"agree": 3, "disagree": 0}, "mean_difference": 0.08, "mean_absolute_difference_as_percent_of_the_mean_size": 2.8, "mean_absolute_difference_in_changes_between_members_as_percent_of_their_mean_size": 10.0}, "ωB97M-V against r²SCAN+rVV10": {"on_each_member's_sign": {"agree": 3, "disagree": 0}, "on_each_pair's_order": {"agree": 3, "disagree": 0}, "mean_difference": 0.147, "mean_absolute_difference_as_percent_of_the_mean_size": 5.5, "mean_absolute_difference_in_changes_between_members_as_percent_of_their_mean_size": 37.1}}}]}